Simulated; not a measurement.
{"material": "C2/m Ga₂O₃(100) on I4₁/amd HfSiO₄(110)", "family": "junctions of semiconductors and insulators", "design": {"substrate": "HfSiO4", "film": "Ga2O3", "fit": 1}, "method": "One abrupt interface between two stoichiometric slabs in vacuum, at 0 K, with the film strained to the substrate. Indices are on the axes of each space group's standard setting. Each crystal was relaxed beforehand in r²SCAN+rVV10 in VASP. The learned potential PET-MAD ranked its faces and endings, and with D3 chose the arrangement, and but for magnetic metals and some other magnets set the film's thinning and inner displacements and each slab's far face, which DFT holds as they are. r²SCAN+rVV10 in our DFT code (PAW, 480 eV, dipole correction) relaxed up to 6 Å on each side of the interface, and the same atoms of each slab alone, for up to three pairs of endings. The values are those of the pair with the highest work of separation less the cost of its two cuts, which is the potential's less what the bare slabs gain in DFT. Band edges are those of the unstrained bulk crystals in HSE06, plus any spin–orbit shift from r²SCAN in VASP, lined up by the atoms' potentials in each slab's middle, and followed to the interface along any field there.", "check_against_measurements": {"summary": "The valence offsets were compared with published measurements on 103 pairs, whatever face was measured, and the conduction offsets on 40, many of them derived from measured gaps. They were 0.91 and 0.93 eV off (root mean square). Half of the valence offsets were within 0.38 eV, but 19 missed by over 1 eV, and the worst by 3.9 eV. Sorted afterwards, those with a face that is said to be made neutral by a partly filled plane, or with a warning of a field, did no better than predicting no change, and those with a gap of over 6 eV were about 1.2 eV off. The work and the dipole are unchecked. About a fifth of the library was added after this comparison: most of its magnets, ordered alloys and semimetals, every crystal of over 24 atoms, and those with Pr, Nd or a noble gas.", "properties": {"valence offset": {"bar": "missed, with a mean error in a change of 0.92 eV, against a bar of 0.35 and 1.76 for predicting no change", "least_change_taken_as_resolved": "0.95 eV"}, "conduction offset": {"bar": "missed, with a mean error in a change of 0.70 eV, against a bar of 0.35 and 1.42 for predicting no change", "least_change_taken_as_resolved": "0.95 eV"}}}, "known_limit": "Our DFT code often warns that a k-mesh, which is shifted off Γ, lacks the crystal's symmetry. For 107 bulk crystals with that warning, the HSE06 gaps were within 0.1 eV of VASP's. Its effect on the slabs is untested.", "warnings": ["Nothing tests how far the two crystals would react in time, or whether this interface could be grown. Other faces, endings or oxygen contents can give very different values."], "substrate": {"formula": "HfSiO4", "space_group": "I4_1/amd", "lattice_lengths_A": [6.557, 6.557, 5.963], "face": "(110)", "cells_in_the_ending": 1, "outer_planes_before_relaxing": "O₂, HfSi at 0.9 Å, O₂ at 1.7 Å, O₂ at 2.3 Å", "on_the_relaxed_bare_face": "each element's outermost atom lies at a depth of 0.0 Å for O, 0.8 Å for Si and 1.0 Å for Hf", "hse06_gap_eV": 7.29, "r2scan_rvv10_gap_without_spin_orbit_coupling_eV": 6.06, "spin_orbit_coupling_included": true, "bare_ionisation_energy_eV": 9.47, "bare_electron_affinity_eV": 2.18}, "film": {"formula": "Ga2O3", "space_group": "C2/m", "lattice_lengths_A": [12.235, 3.04, 5.807], "face": "(100)", "cells_in_the_ending": 1, "outer_planes_before_relaxing": "GaO₂, Ga at 1.0 Å, O₂ at 2.1 Å", "on_the_relaxed_bare_face": "each element's outermost atom lies at a depth of 0.0 Å for O and 0.3 Å for Ga", "note": "The lattice lengths are the unstrained crystal's, and the bare levels the strained film's.", "hse06_gap_eV": 4.17, "r2scan_rvv10_gap_without_spin_orbit_coupling_eV": 2.97, "spin_orbit_coupling_included": true, "bare_ionisation_energy_eV": 8.07, "bare_electron_affinity_eV": 3.9}, "fit": "3 cells of Ga₂O₃(100) on 2 of HfSiO₄(110), with [001] along [001], in 55.3 Å² and 216 atoms; the film is strained by +2.7% and +1.7% in the plane and −2.3% along its normal", "values": {"valence_offset_eV": 1.36, "conduction_offset_eV": -1.76, "work_of_separation_J_per_m2": 0.9, "shortest_distance_across_A": 1.95, "interface_dipole_eV": -0.04, "alignment": "straddling (type I), with the lower conduction edge in Ga₂O₃ and the higher valence edge in Ga₂O₃"}, "standard_errors": {}, "definitions": {"valence_offset_eV": "The film's valence edge less the substrate's.", "conduction_offset_eV": "The film's conduction edge less the substrate's.", "work_of_separation_J_per_m2": "The energy to part the interface into two relaxed slabs, with the film still strained.", "shortest_distance_across_A": "The shortest distance between an atom of the substrate and one of the film.", "interface_dipole_eV": "How far joining raises the film's levels against the substrate's, from where a common vacuum level puts them."}, "search": ["the learned potential PET-MAD, with D3's dispersion, relaxed 32 placings, and has a work of separation of 0.85 J/m² for this one", "HfSiO₄ ends, before relaxing and in one cell of its face, in O₂, HfSi at 0.9 Å, O₂ at 1.7 Å, O₂ at 2.3 Å", "Ga₂O₃ ends, before relaxing and in one cell of its face, in GaO₂, Ga at 1.0 Å, O₂ at 2.1 Å"], "other_endings": [], "bonding": "shortest distance across 1.95 Å (Ga–O, the film's atom first); contacts within 1.17 times their covalent radii and 0.7 Å of both atoms' shortest: Ga–O 3.6 per nm² at 1.95 Å, O–Hf 3.6 per nm² at 2.33–2.34 Å", "structure": {"cell_A": [[3.225, 5.015, 0.0], [-7.8, 5.015, 0.0], [0.0, 0.0, 56.0]], "symbols": "O O Hf Si O O O O Hf Si O O O O Hf Si O O O O Hf Si O O O O Hf Si O O O O Hf Si O O O O Hf Si O O O O Hf Si O O O O Hf Si O O O O Hf Si O O O O Hf Si O O O O Hf Si O O O O Hf Si O O O O Hf Si O O O O Hf Si O O O O Hf Si O O O O Ga Ga O O Ga Ga O O O O Ga Ga O O Ga Ga O O O O Ga Ga O O Ga Ga O O O O Ga Ga O O Ga Ga O O O O Ga Ga O O Ga Ga O O O O Ga Ga O O Ga Ga O O O O Ga Ga O O Ga Ga O O O O Ga Ga O O Ga Ga O O O O Ga Ga O O Ga Ga O O O O Ga Ga O O Ga Ga O O O O Ga Ga O O Ga Ga O O O O Ga Ga O O Ga Ga O O", "substrate_atoms": 96, "positions_from_the_learned_potential_A": [[-3.63, 6.09, 7.53], [-0.93, 3.93, 7.51], [-5.05, 5.01, 8.57], [-3.43, 7.52, 8.31], [-4.78, 7.23, 9.26], [0.19, 2.81, 9.28], [-6.48, 5.44, 9.96], [1.9, 4.59, 9.97], [1.61, 2.51, 10.78], [-2.29, 5.02, 10.81], [-0.13, 1.36, 11.67], [-4.44, 8.67, 11.66], [0.61, 3.65, 12.26], [-5.18, 6.38, 12.26], [-3.43, 7.52, 13.12], [-5.04, 5.02, 13.12], [-0.84, 4.57, 13.98], [-3.74, 5.46, 13.98], [-4.88, 7.96, 14.58], [0.31, 2.07, 14.58], [-2.29, 5.02, 15.44], [1.61, 2.51, 15.44], [1.47, 3.88, 16.3], [-6.05, 6.15, 16.3], [-3.29, 6.15, 16.9], [-1.28, 3.88, 16.9], [-5.04, 5.02, 17.76], [-3.43, 7.52, 17.76], [-4.74, 7.08, 18.62], [0.16, 2.95, 18.62], [-6.5, 5.46, 19.22], [1.92, 4.57, 19.22], [1.61, 2.51, 20.08], [-2.29, 5.02, 20.08], [-0.14, 1.36, 20.94], [-4.44, 8.66, 20.93], [0.61, 3.65, 21.55], [-5.19, 6.38, 21.56], [-3.43, 7.52, 22.4], [-5.05, 5.01, 22.44], [-0.84, 4.58, 23.25], [-3.72, 5.46, 23.27], [-4.87, 7.91, 23.88], [0.23, 2.12, 23.92], [3.14, 5.01, 24.71], [-6.2, 7.49, 24.75], [1.61, 3.87, 25.56], [-6.18, 6.04, 25.49], [-1.34, 1.08, 7.53], [-3.21, 8.94, 7.51], [0.47, 5.01, 8.57], [-1.14, 2.51, 8.31], [-2.49, 2.21, 9.26], [-2.1, 7.83, 9.28], [-0.97, 5.44, 9.96], [-3.61, 4.59, 9.97], [-3.9, 2.51, 10.78], [-0.0, 0.0, 10.81], [-2.42, 6.38, 11.67], [-2.15, 3.65, 11.66], [-4.91, 3.65, 12.26], [0.33, 6.38, 12.26], [-1.14, 2.51, 13.12], [0.47, 5.02, 13.12], [-6.35, 4.57, 13.98], [1.77, 5.46, 13.98], [-2.6, 2.95, 14.58], [-1.98, 7.08, 14.58], [3.22, 5.02, 15.44], [-3.9, 2.51, 15.44], [-4.04, 3.88, 16.3], [-0.54, 6.15, 16.3], [-1.0, 1.14, 16.9], [-3.57, 8.89, 16.9], [0.47, 5.02, 17.76], [-1.14, 2.51, 17.76], [-2.45, 2.07, 18.62], [-2.13, 7.96, 18.62], [-0.98, 5.46, 19.22], [-3.59, 4.57, 19.22], [-0.68, 7.52, 20.08], [3.22, 5.02, 20.08], [-2.42, 6.38, 20.94], [-2.15, 3.65, 20.94], [-4.89, 3.65, 21.56], [0.33, 6.38, 21.55], [-1.14, 2.51, 22.39], [0.47, 5.01, 22.4], [-6.38, 4.58, 23.27], [1.77, 5.46, 23.27], [-2.52, 2.9, 23.91], [-2.01, 7.14, 23.89], [-2.21, 5.02, 24.71], [-3.89, 2.53, 24.75], [-3.91, 3.99, 25.49], [-0.65, 6.13, 25.52], [-1.34, 2.24, 48.49], [0.52, 5.13, 48.47], [-0.1, 7.03, 48.22], [-0.41, 3.68, 47.68], [-1.72, 4.51, 46.65], [-0.08, 7.05, 46.34], [1.2, 6.19, 45.35], [0.95, 2.93, 44.71], [0.3, 4.78, 44.58], [-1.12, 2.57, 44.51], [-1.77, 4.44, 42.72], [-0.59, 0.52, 42.63], [-1.23, 2.38, 42.56], [-0.87, 5.82, 41.81], [0.4, 4.94, 40.79], [-1.16, 2.51, 40.65], [-2.49, 3.29, 39.64], [0.47, 5.06, 38.88], [-0.17, 6.92, 38.81], [-1.6, 4.67, 38.72], [0.34, 4.86, 36.92], [-1.08, 2.62, 36.83], [-1.72, 4.48, 36.76], [1.24, 6.24, 36.0], [-0.09, 7.03, 34.99], [-1.65, 4.6, 34.85], [-0.38, 3.72, 33.84], [-0.65, 0.47, 33.08], [-1.29, 2.33, 33.01], [0.51, 5.1, 32.92], [-0.14, 6.95, 31.13], [1.05, 3.09, 31.08], [0.4, 4.93, 30.9], [-2.48, 3.35, 30.31], [-1.18, 2.48, 29.38], [0.46, 5.02, 28.93], [-0.8, 5.87, 27.85], [-1.16, 2.51, 27.52], [-1.74, 4.46, 26.91], [-3.03, 2.38, 27.46], [-6.54, 5.59, 48.49], [-4.68, 8.47, 48.47], [2.5, 5.36, 48.22], [-5.61, 7.02, 47.68], [0.88, 2.83, 46.65], [2.52, 5.38, 46.34], [-4.0, 9.53, 45.35], [-4.25, 6.28, 44.71], [-4.9, 8.13, 44.58], [-6.32, 5.92, 44.51], [0.83, 2.77, 42.72], [-5.79, 3.86, 42.63], [-6.43, 5.73, 42.56], [1.73, 4.15, 41.81], [-4.8, 8.28, 40.79], [-6.36, 5.85, 40.65], [0.11, 1.62, 39.64], [-4.73, 8.4, 38.88], [2.43, 5.25, 38.81], [1.0, 3.0, 38.72], [-4.86, 8.21, 36.92], [-6.28, 5.96, 36.83], [0.88, 2.81, 36.76], [-3.96, 9.58, 36.0], [2.51, 5.36, 34.99], [0.95, 2.93, 34.85], [-5.58, 7.06, 33.84], [-5.85, 3.81, 33.08], [-6.49, 5.67, 33.01], [-4.69, 8.44, 32.92], [2.47, 5.3, 31.13], [-4.14, 6.46, 31.02], [-4.81, 8.31, 30.93], [0.18, 1.68, 30.31], [-6.39, 5.78, 29.32], [-4.8, 8.43, 28.99], [1.72, 4.17, 27.84], [-6.26, 5.86, 27.43], [0.72, 2.64, 27.49], [-0.57, 0.58, 26.9], [-3.94, 3.91, 48.49], [-2.08, 6.8, 48.47], [-2.7, 8.7, 48.22], [-3.01, 5.35, 47.68], [-4.32, 6.18, 46.65], [-2.68, 8.72, 46.34], [-1.4, 7.86, 45.35], [-1.65, 4.61, 44.71], [-2.3, 6.45, 44.58], [-3.72, 4.25, 44.51], [-4.37, 6.11, 42.72], [-3.19, 2.19, 42.63], [-3.83, 4.06, 42.56], [-3.47, 7.49, 41.81], [-2.2, 6.61, 40.79], [-3.76, 4.18, 40.65], [-5.09, 4.97, 39.64], [-2.13, 6.73, 38.88], [-2.77, 8.59, 38.81], [-4.2, 6.35, 38.72], [-2.26, 6.53, 36.92], [-3.68, 4.29, 36.83], [-4.32, 6.15, 36.76], [-1.36, 7.91, 36.0], [-2.69, 8.7, 34.99], [-4.25, 6.27, 34.85], [-2.98, 5.39, 33.84], [-3.25, 2.14, 33.08], [-3.89, 4.0, 33.01], [-2.09, 6.77, 32.92], [-2.72, 8.63, 31.13], [-1.55, 4.74, 31.08], [-2.18, 6.58, 30.93], [-5.05, 5.03, 30.31], [-3.75, 4.21, 29.32], [-2.07, 6.66, 29.0], [-3.45, 7.53, 28.13], [-3.86, 4.16, 27.42], [-4.28, 6.1, 27.3], [-5.84, 3.92, 27.27]], "relaxed_positions_A": [[-3.63, 6.09, 7.53], [-0.93, 3.93, 7.51], [-5.05, 5.01, 8.57], [-3.43, 7.52, 8.31], [-4.78, 7.23, 9.26], [0.19, 2.81, 9.28], [-6.48, 5.44, 9.96], [1.9, 4.59, 9.97], [1.61, 2.51, 10.78], [-2.29, 5.02, 10.81], [-0.13, 1.36, 11.67], [-4.44, 8.67, 11.66], [0.61, 3.65, 12.26], [-5.18, 6.38, 12.26], [-3.43, 7.52, 13.12], [-5.04, 5.02, 13.12], [-0.84, 4.57, 13.98], [-3.74, 5.46, 13.98], [-4.88, 7.96, 14.58], [0.31, 2.07, 14.58], [-2.29, 5.02, 15.44], [1.61, 2.51, 15.44], [1.47, 3.88, 16.3], [-6.05, 6.15, 16.3], [-3.29, 6.15, 16.9], [-1.28, 3.88, 16.9], [-5.04, 5.02, 17.76], [-3.43, 7.52, 17.76], [-4.74, 7.08, 18.62], [0.16, 2.95, 18.62], [-6.5, 5.46, 19.22], [1.92, 4.57, 19.22], [1.61, 2.51, 20.08], [-2.29, 5.02, 20.08], [-0.14, 1.37, 20.94], [-4.44, 8.66, 20.93], [0.61, 3.65, 21.55], [-5.2, 6.38, 21.56], [-3.43, 7.52, 22.4], [-5.04, 5.02, 22.43], [-0.84, 4.57, 23.25], [-3.71, 5.46, 23.26], [-4.86, 7.9, 23.88], [0.23, 2.12, 23.92], [3.14, 5.01, 24.71], [-6.2, 7.49, 24.74], [1.61, 3.88, 25.54], [-6.18, 6.04, 25.49], [-1.34, 1.08, 7.53], [-3.21, 8.94, 7.51], [0.47, 5.01, 8.57], [-1.14, 2.51, 8.31], [-2.49, 2.21, 9.26], [-2.1, 7.83, 9.28], [-0.97, 5.44, 9.96], [-3.61, 4.59, 9.97], [-3.9, 2.51, 10.78], [-0.0, 0.0, 10.81], [-2.42, 6.38, 11.67], [-2.15, 3.65, 11.66], [-4.91, 3.65, 12.26], [0.33, 6.38, 12.26], [-1.14, 2.51, 13.12], [0.47, 5.02, 13.12], [-6.35, 4.57, 13.98], [1.77, 5.46, 13.98], [-2.6, 2.95, 14.58], [-1.98, 7.08, 14.58], [3.22, 5.02, 15.44], [-3.9, 2.51, 15.44], [-4.04, 3.88, 16.3], [-0.54, 6.15, 16.3], [-1.0, 1.14, 16.9], [-3.57, 8.89, 16.9], [0.47, 5.02, 17.76], [-1.14, 2.51, 17.76], [-2.45, 2.07, 18.62], [-2.13, 7.96, 18.62], [-0.98, 5.46, 19.22], [-3.59, 4.57, 19.22], [-0.68, 7.52, 20.08], [3.22, 5.02, 20.08], [-2.42, 6.38, 20.93], [-2.14, 3.65, 20.93], [-4.89, 3.65, 21.56], [0.33, 6.38, 21.55], [-1.14, 2.51, 22.39], [0.47, 5.01, 22.4], [-6.38, 4.57, 23.26], [1.77, 5.46, 23.26], [-2.52, 2.9, 23.91], [-2.01, 7.15, 23.89], [-2.21, 5.02, 24.71], [-3.89, 2.53, 24.74], [-3.91, 3.99, 25.48], [-0.66, 6.13, 25.52], [-1.34, 2.25, 48.49], [0.52, 5.13, 48.47], [-0.09, 7.03, 48.22], [-0.41, 3.68, 47.68], [-1.72, 4.51, 46.65], [-0.08, 7.05, 46.34], [1.2, 6.19, 45.35], [0.95, 2.94, 44.71], [0.3, 4.78, 44.58], [-1.12, 2.58, 44.52], [-1.77, 4.44, 42.72], [-0.59, 0.52, 42.63], [-1.23, 2.39, 42.56], [-0.87, 5.82, 41.81], [0.4, 4.94, 40.79], [-1.16, 2.51, 40.65], [-2.49, 3.3, 39.64], [0.47, 5.06, 38.88], [-0.17, 6.92, 38.81], [-1.59, 4.68, 38.72], [0.34, 4.86, 36.92], [-1.08, 2.62, 36.83], [-1.72, 4.48, 36.76], [1.24, 6.24, 36.0], [-0.09, 7.03, 34.99], [-1.65, 4.6, 34.85], [-0.38, 3.72, 33.84], [-0.65, 0.47, 33.08], [-1.28, 2.33, 33.01], [0.51, 5.1, 32.92], [-0.14, 6.95, 31.13], [1.05, 3.09, 31.09], [0.4, 4.93, 30.92], [-2.48, 3.35, 30.31], [-1.17, 2.48, 29.38], [0.46, 5.02, 28.95], [-0.8, 5.86, 27.87], [-1.16, 2.51, 27.52], [-1.74, 4.45, 26.92], [-3.04, 2.38, 27.47], [-6.54, 5.59, 48.49], [-4.68, 8.47, 48.47], [2.51, 5.36, 48.22], [-5.61, 7.03, 47.68], [0.88, 2.84, 46.65], [2.52, 5.38, 46.34], [-4.0, 9.53, 45.35], [-4.25, 6.28, 44.71], [-4.9, 8.13, 44.58], [-6.32, 5.92, 44.52], [0.83, 2.77, 42.72], [-5.79, 3.87, 42.63], [-6.43, 5.73, 42.56], [1.73, 4.15, 41.81], [-4.8, 8.28, 40.79], [-6.36, 5.85, 40.65], [0.11, 1.63, 39.64], [-4.73, 8.4, 38.88], [2.43, 5.25, 38.81], [1.01, 3.0, 38.72], [-4.86, 8.21, 36.92], [-6.28, 5.96, 36.83], [0.88, 2.81, 36.76], [-3.96, 9.59, 36.0], [2.51, 5.36, 34.99], [0.95, 2.93, 34.85], [-5.58, 7.06, 33.84], [-5.85, 3.81, 33.08], [-6.48, 5.68, 33.01], [-4.69, 8.44, 32.92], [2.47, 5.29, 31.13], [-4.14, 6.46, 31.03], [-4.81, 8.31, 30.94], [0.18, 1.68, 30.31], [-6.38, 5.79, 29.32], [-4.8, 8.43, 29.01], [1.72, 4.18, 27.86], [-6.26, 5.87, 27.43], [0.72, 2.64, 27.5], [-0.57, 0.58, 26.91], [-3.94, 3.92, 48.49], [-2.08, 6.8, 48.47], [-2.69, 8.71, 48.22], [-3.01, 5.35, 47.68], [-4.32, 6.18, 46.65], [-2.68, 8.73, 46.34], [-1.4, 7.86, 45.35], [-1.65, 4.61, 44.71], [-2.3, 6.46, 44.58], [-3.72, 4.25, 44.52], [-4.36, 6.11, 42.72], [-3.19, 2.2, 42.63], [-3.83, 4.06, 42.56], [-3.47, 7.49, 41.81], [-2.2, 6.61, 40.79], [-3.76, 4.18, 40.65], [-5.09, 4.97, 39.64], [-2.13, 6.73, 38.88], [-2.77, 8.6, 38.81], [-4.19, 6.35, 38.72], [-2.26, 6.54, 36.92], [-3.68, 4.29, 36.83], [-4.32, 6.15, 36.76], [-1.36, 7.92, 36.0], [-2.69, 8.71, 34.99], [-4.25, 6.28, 34.85], [-2.98, 5.39, 33.84], [-3.25, 2.14, 33.08], [-3.88, 4.0, 33.01], [-2.09, 6.77, 32.92], [-2.73, 8.63, 31.12], [-1.55, 4.74, 31.08], [-2.18, 6.58, 30.94], [-5.05, 5.03, 30.31], [-3.76, 4.2, 29.32], [-2.07, 6.65, 29.01], [-3.44, 7.53, 28.14], [-3.86, 4.16, 27.42], [-4.28, 6.1, 27.3], [-5.84, 3.93, 27.27]], "largest_force_eV_per_A": 0.06}, "run_times": ["structure search with the learned potential PET-MAD and D3 (216 atoms): 768 s on 16 vCPUs (AMD EPYC).", "r²SCAN+rVV10 potentials and edges of a bulk crystal in our DFT code, 2 runs (10 to 12 atoms): 6 to 7 s each on 16 vCPUs (AMD EPYC).", "HSE06 band edges of a bulk crystal in our DFT code, 2 runs (10 to 12 atoms): 10 to 29 s each on 16 vCPUs (AMD EPYC, Intel Xeon).", "r²SCAN+rVV10 relaxation of a slab in our DFT code, 3 runs (96 to 216 atoms): 81 to 403 s each on 16 vCPUs (AMD EPYC, Intel Xeon).", "r²SCAN+rVV10 single point of a slab in our DFT code, 3 runs (96 to 216 atoms): 66 to 240 s each on 16 vCPUs (Intel Xeon)."]}